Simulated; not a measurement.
{"series": "The slip by 1/6[1 1 -2] on (1 1 1), in the glide set in zinc-blende SiC, by biaxial strain", "what_changes": "the biaxial strain", "about": "These values are gathered from the members' own records, and the series may have further members that aren't given here. A pair of members is compared in the methods that have both. The methods disagree on it if two put it in opposite orders, each by more than any stated margin, and it's otherwise too close to tell if one is within that margin. Signs are counted likewise. A percentage is null where the mean size is within the margin. Agreement between methods doesn't show that they're right.", "quantities": [{"quantity": "the highest energy on the straight path, in mJ/m²", "methods_and_checks": [{"for": ["−2% of biaxial strain", "+2% of biaxial strain"], "about": "r²SCAN relaxed a member in the DFT code, with plane waves and PAW, and any other functional is a single point on that structure, scaled to its own volume but for HSE06 and TASK. The strain lies in the fault's plane, and the crystal is free along the normal. The energy of slip hasn't been checked against measurements. The effect of strain or of carriers hasn't been checked against measurements."}, {"for": ["none"], "about": "r²SCAN relaxed a member in the DFT code, with plane waves and PAW, and any other functional is a single point on that structure, scaled to its own volume but for HSE06 and TASK. The energy of slip hasn't been checked against measurements."}], "members": [{"member": "−2% of biaxial strain", "r2SCAN": 3378.0, "HSE06": 3463.0, "PBEsol": 3181.0, "LDA": 3291.0}, {"member": "none", "note": "In HSE06 the DFT code warned of small_band_overlap. That is a numerical caution on a cell with little or no gap, and not a finding.", "r2SCAN": 3069.0, "HSE06": 3145.0, "PBEsol": 2910.0, "LDA": 3009.0}, {"member": "+2% of biaxial strain", "r2SCAN": 2752.0, "HSE06": 2816.0, "PBEsol": 2628.0, "LDA": 2714.0}], "agreement": {"margin": 5.0, "all methods": {"on_each_member's_sign": {"agree": 3, "disagree": 0}, "on_each_pair's_order": {"agree": 3, "disagree": 0}}, "HSE06 against r2SCAN": {"on_each_member's_sign": {"agree": 3, "disagree": 0}, "on_each_pair's_order": {"agree": 3, "disagree": 0}, "mean_difference": 75.0, "mean_absolute_difference_as_percent_of_the_mean_size": 2.4, "mean_absolute_difference_in_changes_between_members_as_percent_of_their_mean_size": 3.4}, "PBEsol against r2SCAN": {"on_each_member's_sign": {"agree": 3, "disagree": 0}, "on_each_pair's_order": {"agree": 3, "disagree": 0}, "mean_difference": -160.0, "mean_absolute_difference_as_percent_of_the_mean_size": 5.2, "mean_absolute_difference_in_changes_between_members_as_percent_of_their_mean_size": 11.7}, "LDA against r2SCAN": {"on_each_member's_sign": {"agree": 3, "disagree": 0}, "on_each_pair's_order": {"agree": 3, "disagree": 0}, "mean_difference": -61.7, "mean_absolute_difference_as_percent_of_the_mean_size": 2.0, "mean_absolute_difference_in_changes_between_members_as_percent_of_their_mean_size": 7.8}}}]}